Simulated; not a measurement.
{"material": "C2/c Y₂GeO₅(10-1) on Ibam Ba₂ZnAs₂(010)", "family": "junctions of semiconductors and insulators", "design": {"substrate": "Ba2ZnAs2", "film": "Y2GeO5", "fit": 1}, "method": "One abrupt interface between two stoichiometric slabs in vacuum, at 0 K, with the film strained to the substrate. Indices are on the axes of each space group's standard setting. Each crystal was relaxed beforehand in r²SCAN+rVV10 in VASP. The learned potential PET-MAD ranked its faces and endings, and with D3 chose the arrangement, and but for magnetic metals and some other magnets set the film's thinning and inner displacements and each slab's far face, which DFT holds as they are. r²SCAN+rVV10 in our DFT code (PAW, 480 eV, dipole correction) relaxed up to 6 Å on each side of the interface, and the same atoms of each slab alone, for up to three pairs of endings. The values are those of the pair with the highest work of separation less the cost of its two cuts, which is the potential's less what the bare slabs gain in DFT. Band edges are those of the unstrained bulk crystals in HSE06, plus any spin–orbit shift from r²SCAN in VASP, lined up by the atoms' potentials in each slab's middle, and followed to the interface along any field there.", "check_against_measurements": {"summary": "The valence offsets were compared with published measurements on 103 pairs, whatever face was measured, and the conduction offsets on 40, many of them derived from measured gaps. They were 0.91 and 0.93 eV off (root mean square). Half of the valence offsets were within 0.38 eV, but 19 missed by over 1 eV, and the worst by 3.9 eV. Sorted afterwards, those with a face that is said to be made neutral by a partly filled plane, or with a warning of a field, did no better than predicting no change, and those with a gap of over 6 eV were about 1.2 eV off. The work and the dipole are unchecked. About a fifth of the library was added after this comparison: most of its magnets, ordered alloys and semimetals, every crystal of over 24 atoms, and those with Pr, Nd or a noble gas.", "properties": {"valence offset": {"bar": "missed, with a mean error in a change of 0.92 eV, against a bar of 0.35 and 1.76 for predicting no change", "least_change_taken_as_resolved": "0.95 eV"}, "conduction offset": {"bar": "missed, with a mean error in a change of 0.70 eV, against a bar of 0.35 and 1.42 for predicting no change", "least_change_taken_as_resolved": "0.95 eV"}}}, "known_limit": "Our DFT code often warns that a k-mesh, which is shifted off Γ, lacks the crystal's symmetry. For 107 bulk crystals with that warning, the HSE06 gaps were within 0.1 eV of VASP's. Its effect on the slabs is untested.", "warnings": ["Only those faces of Y₂GeO₅ that have small cells were tried, so it may have one of lower energy.", "Nothing tests how far the two crystals would react in time, or whether this interface could be grown. Other faces, endings or oxygen contents can give very different values."], "substrate": {"formula": "Ba2ZnAs2", "space_group": "Ibam", "lattice_lengths_A": [6.881, 13.437, 6.543], "face": "(010)", "cells_in_the_ending": 1, "outer_planes_before_relaxing": "Ba₂, As₂ at 0.4 Å, Zn₂ at 1.9 Å", "on_the_relaxed_bare_face": "each element's outermost atom lies at a depth of 0.0 Å for Ba, 0.4 Å for As and 1.9 Å for Zn", "hse06_gap_eV": 1.12, "r2scan_rvv10_gap_without_spin_orbit_coupling_eV": 0.87, "spin_orbit_coupling_included": true, "bare_ionisation_energy_eV": 2.95, "bare_electron_affinity_eV": 1.84}, "film": {"formula": "Y2GeO5", "space_group": "C2/c", "lattice_lengths_A": [14.874, 6.804, 10.409], "face": "(10-1)", "cells_in_the_ending": 1, "outer_planes_before_relaxing": "O₂, Y₂O₂ at 0.4 Å, Ge₂O₂ at 1.0 Å, Y₂O₂ at 1.9 Å", "on_the_relaxed_bare_face": "each element's outermost atom lies at a depth of 0.0 Å for O, 0.7 Å for Y and 0.9 Å for Ge", "note": "The lattice lengths are the unstrained crystal's, and the bare levels the strained film's.", "hse06_gap_eV": 5.86, "r2scan_rvv10_gap_without_spin_orbit_coupling_eV": 4.73, "spin_orbit_coupling_included": true, "bare_ionisation_energy_eV": 8.07, "bare_electron_affinity_eV": 2.21}, "fit": "1 cell of Y₂GeO₅(10-1) on 2 of Ba₂ZnAs₂(010), with [010] along [100], in 90.0 Å² and 208 atoms; the film is strained by +1.6% and +1.1% in the plane and −0.8% along its normal", "values": {"valence_offset_eV": -4.04, "conduction_offset_eV": 0.71, "work_of_separation_J_per_m2": 1.08, "shortest_distance_across_A": 2.61, "interface_dipole_eV": 1.08, "alignment": "straddling (type I), with the lower conduction edge in Ba₂ZnAs₂ and the higher valence edge in Ba₂ZnAs₂"}, "standard_errors": {}, "definitions": {"valence_offset_eV": "The film's valence edge less the substrate's.", "conduction_offset_eV": "The film's conduction edge less the substrate's.", "work_of_separation_J_per_m2": "The energy to part the interface into two relaxed slabs, with the film still strained.", "shortest_distance_across_A": "The shortest distance between an atom of the substrate and one of the film.", "interface_dipole_eV": "How far joining raises the film's levels against the substrate's, from where a common vacuum level puts them."}, "search": ["the learned potential PET-MAD, with D3's dispersion, relaxed 32 placings, and has a work of separation of 1.10 J/m² for this one", "Ba₂ZnAs₂ ends, before relaxing and in one cell of its face, in Ba₂, As₂ at 0.4 Å, Zn₂ at 1.9 Å", "Y₂GeO₅ ends, before relaxing and in one cell of its face, in O₂, Y₂O₂ at 0.4 Å, Ge₂O₂ at 1.0 Å, Y₂O₂ at 1.9 Å"], "other_endings": [], "bonding": "shortest distance across 2.61 Å (O–Ba, the film's atom first); contacts within 1.17 times their covalent radii and 0.7 Å of both atoms' shortest: O–Ba 7.8 per nm² at 2.61–3.02 Å, Y–As 2.2 per nm² at 2.89–2.93 Å, Ge–Ba 1.1 per nm² at 3.27 Å", "structure": {"cell_A": [[0.0, 6.881, 0.0], [-13.086, 0.0, 0.0], [0.0, 0.0, 60.48]], "symbols": "Ba Ba As As Zn Zn As As Ba Ba Ba Ba As As Zn Zn As As Ba Ba Ba Ba As As Zn Zn As As Ba Ba Ba Ba As As Zn Zn As As Ba Ba Ba Ba As As Zn Zn As As Ba Ba Ba Ba As As Zn Zn As As Ba Ba Ba Ba As As Zn Zn As As Ba Ba Ba Ba As As Zn Zn As As Ba Ba O O O O Y Y O O Ge Ge Y Y O O O O O O O O Y Y Ge Ge O O Y Y O O O O O O O O Y Y O O Ge Ge Y Y O O O O O O O O Y Y Ge Ge O O Y Y O O O O O O O O Y Y O O Ge Ge Y Y O O O O O O O O Y Y Ge Ge O O Y Y O O O O O O O O Y Y O O Ge Ge Y Y O O O O O O O O Y Y Ge Ge O O Y Y O O O O", "substrate_atoms": 80, "positions_from_the_learned_potential_A": [[-6.54, 5.43, 7.47], [-3.27, 1.46, 7.47], [-3.28, 4.83, 7.92], [-0.0, 2.06, 7.92], [-4.9, 3.45, 9.36], [-1.64, 3.45, 9.37], [-3.27, 2.05, 10.75], [-6.54, 4.84, 10.75], [-0.0, 1.34, 11.21], [-3.27, 5.55, 11.21], [-3.27, 2.1, 14.15], [-6.54, 4.78, 14.15], [-0.0, 1.39, 14.58], [-3.27, 5.5, 14.58], [-1.64, 6.88, 16.02], [-4.91, 6.88, 16.02], [-6.54, 5.5, 17.47], [-3.27, 1.39, 17.47], [-3.27, 4.78, 17.89], [-0.0, 2.1, 17.89], [-6.54, 5.54, 20.87], [-3.27, 1.34, 20.87], [-3.27, 4.83, 21.29], [-0.0, 2.06, 21.29], [-4.91, 3.44, 22.74], [-1.64, 3.44, 22.74], [-3.27, 2.06, 24.19], [-6.54, 4.83, 24.19], [-0.0, 1.34, 24.61], [-3.27, 5.54, 24.61], [-3.27, 2.18, 27.55], [-6.52, 4.82, 27.61], [-13.03, 1.48, 28.03], [-3.24, 5.69, 27.91], [-1.59, 0.19, 29.45], [-4.88, 0.12, 29.45], [-6.48, 5.39, 30.82], [-3.24, 1.47, 30.89], [-3.21, 4.77, 31.04], [-12.97, 2.0, 31.66], [-0.0, 5.43, 7.47], [-9.81, 1.46, 7.47], [-9.82, 4.83, 7.92], [-6.54, 2.06, 7.92], [-11.45, 3.45, 9.36], [-8.18, 3.45, 9.37], [-9.81, 2.05, 10.75], [-0.0, 4.84, 10.75], [-6.54, 1.34, 11.21], [-9.82, 5.55, 11.21], [-9.81, 2.1, 14.15], [-13.09, 4.78, 14.15], [-6.54, 1.39, 14.58], [-9.81, 5.5, 14.58], [-8.18, 6.88, 16.02], [-11.45, 6.88, 16.02], [-13.09, 5.5, 17.47], [-9.81, 1.39, 17.47], [-9.81, 4.78, 17.89], [-6.54, 2.1, 17.89], [-13.09, 5.54, 20.87], [-9.81, 1.34, 20.87], [-9.81, 4.83, 21.29], [-6.54, 2.06, 21.29], [-11.45, 3.44, 22.74], [-8.18, 3.44, 22.74], [-9.81, 2.06, 24.19], [-13.09, 4.83, 24.19], [-6.54, 1.34, 24.61], [-9.81, 5.54, 24.61], [-9.78, 2.12, 27.55], [-13.07, 4.86, 27.58], [-6.56, 1.4, 28.05], [-9.79, 5.6, 27.92], [-8.17, 0.05, 29.5], [-11.41, 0.1, 29.46], [-0.02, 5.54, 30.75], [-9.8, 1.23, 31.06], [-9.85, 4.6, 31.03], [-6.48, 1.79, 31.72], [-6.46, 1.66, 52.79], [-13.0, 1.91, 52.78], [-3.6, 0.64, 53.01], [-10.14, 2.95, 52.99], [-8.55, 1.65, 52.26], [-2.01, 1.93, 52.25], [-2.4, 4.01, 51.93], [-8.94, 6.45, 51.94], [-5.05, 0.94, 52.1], [-11.59, 2.63, 52.08], [-10.97, 6.07, 51.1], [-4.43, 4.37, 51.11], [-4.31, 2.1, 50.92], [-10.85, 1.46, 50.92], [-12.05, 4.06, 51.12], [-5.5, 6.39, 51.14], [-0.12, 6.41, 50.49], [-6.67, 4.04, 50.49], [-7.94, 1.48, 50.07], [-1.4, 2.09, 50.06], [-1.06, 4.38, 50.19], [-7.6, 6.08, 50.2], [-7.17, 2.88, 49.28], [-0.63, 0.69, 49.28], [-9.82, 6.2, 49.32], [-3.29, 4.24, 49.32], [-3.61, 1.81, 48.78], [-10.16, 1.75, 48.77], [-8.62, 3.45, 48.49], [-2.09, 0.08, 48.52], [-5.83, 2.45, 48.27], [-12.38, 1.12, 48.25], [-0.78, 4.53, 47.89], [-7.31, 5.9, 47.91], [-11.08, 3.58, 47.66], [-4.54, 0.02, 47.62], [-3.01, 5.17, 47.38], [-9.54, 5.26, 47.37], [-9.91, 0.73, 46.87], [-3.35, 2.82, 46.87], [-12.52, 4.14, 46.85], [-5.99, 6.27, 46.85], [-5.53, 2.62, 46.05], [-12.08, 0.91, 46.04], [-11.8, 5.52, 45.99], [-5.27, 4.89, 46.0], [-6.47, 0.56, 45.64], [-13.02, 2.97, 45.64], [-7.73, 2.99, 45.46], [-1.18, 0.58, 45.46], [-2.41, 4.91, 45.11], [-8.93, 5.53, 45.11], [-8.67, 0.93, 45.06], [-2.12, 2.64, 45.07], [-1.68, 6.29, 44.25], [-8.22, 4.15, 44.25], [-4.3, 2.82, 44.24], [-10.85, 0.72, 44.23], [-11.2, 5.25, 43.73], [-4.66, 5.17, 43.73], [-3.13, 6.84, 43.44], [-9.67, 3.52, 43.49], [-0.33, 5.9, 43.23], [-6.89, 4.58, 43.22], [-8.38, 1.09, 42.81], [-1.82, 2.4, 42.82], [-5.58, 0.14, 42.6], [-12.12, 3.46, 42.56], [-10.59, 1.73, 42.31], [-4.05, 1.82, 42.31], [-4.41, 4.17, 41.81], [-10.94, 6.26, 41.81], [-7.03, 0.7, 41.79], [-0.49, 2.83, 41.79], [-0.04, 6.06, 40.98], [-6.58, 4.35, 40.98], [-6.3, 2.08, 40.93], [-12.86, 1.45, 40.93], [-0.98, 4.0, 40.58], [-7.52, 6.41, 40.58], [-2.23, 6.43, 40.4], [-8.77, 4.02, 40.39], [-9.99, 1.47, 40.05], [-3.43, 2.09, 40.05], [-3.17, 4.37, 40.0], [-9.71, 6.08, 40.0], [-9.27, 2.85, 39.19], [-2.72, 0.71, 39.19], [-11.89, 6.26, 39.17], [-5.35, 4.16, 39.17], [-5.7, 1.81, 38.66], [-12.25, 1.73, 38.67], [-10.74, 3.45, 38.42], [-4.17, 0.11, 38.41], [-7.94, 2.44, 38.13], [-1.37, 1.11, 38.16], [-2.88, 4.53, 37.71], [-9.45, 5.91, 37.73], [-0.11, 3.44, 37.3], [-6.62, 0.04, 37.52], [-5.11, 5.18, 37.28], [-11.68, 5.25, 37.29], [-11.92, 0.79, 36.71], [-5.44, 2.74, 36.68], [-1.56, 4.18, 36.63], [-8.08, 6.32, 36.75], [-7.62, 2.64, 35.9], [-1.01, 1.08, 35.94], [-0.77, 5.62, 35.95], [-7.32, 4.89, 36.0], [-8.51, 0.55, 35.45], [-2.07, 3.06, 35.36], [-9.83, 2.95, 35.32], [-3.14, 0.6, 35.43], [-4.53, 4.88, 35.03], [-11.07, 5.58, 35.11], [-10.76, 0.93, 34.91], [-4.31, 2.51, 34.9], [-3.72, 6.28, 34.29], [-10.27, 4.25, 34.25], [-6.37, 3.05, 34.03], [-12.84, 0.72, 34.03], [-0.15, 5.51, 33.69], [-6.68, 5.21, 33.79], [-5.2, 0.24, 33.77], [-11.65, 3.8, 33.25], [-2.38, 5.62, 33.38], [-8.86, 4.84, 33.44]], "relaxed_positions_A": [[-6.54, 5.43, 7.47], [-3.27, 1.46, 7.47], [-3.28, 4.83, 7.92], [-0.0, 2.06, 7.92], [-4.9, 3.45, 9.36], [-1.64, 3.45, 9.37], [-3.27, 2.05, 10.75], [-6.54, 4.84, 10.75], [-0.0, 1.34, 11.21], [-3.27, 5.55, 11.21], [-3.27, 2.1, 14.15], [-6.54, 4.78, 14.15], [0.0, 1.39, 14.58], [-3.27, 5.5, 14.58], [-1.64, 6.88, 16.02], [-4.91, 6.88, 16.02], [-6.54, 5.5, 17.47], [-3.27, 1.39, 17.47], [-3.27, 4.78, 17.89], [0.0, 2.1, 17.89], [-6.54, 5.54, 20.87], [-3.27, 1.34, 20.87], [-3.27, 4.83, 21.29], [0.0, 2.06, 21.29], [-4.91, 3.44, 22.74], [-1.64, 3.44, 22.74], [-3.27, 2.06, 24.19], [-6.54, 4.83, 24.19], [0.0, 1.34, 24.61], [-3.27, 5.54, 24.61], [-3.27, 2.14, 27.59], [-6.53, 4.8, 27.62], [-13.02, 1.47, 28.07], [-3.25, 5.64, 27.93], [-1.59, 0.13, 29.47], [-4.9, 0.07, 29.47], [-6.48, 5.34, 30.84], [-3.25, 1.43, 30.93], [-3.22, 4.74, 31.06], [-13.02, 1.99, 31.63], [-0.0, 5.43, 7.47], [-9.81, 1.46, 7.47], [-9.82, 4.83, 7.92], [-6.54, 2.06, 7.92], [-11.45, 3.45, 9.36], [-8.18, 3.45, 9.37], [-9.81, 2.05, 10.75], [-0.0, 4.84, 10.75], [-6.54, 1.34, 11.21], [-9.82, 5.55, 11.21], [-9.81, 2.1, 14.15], [-13.09, 4.78, 14.15], [-6.54, 1.39, 14.58], [-9.81, 5.5, 14.58], [-8.18, 6.88, 16.02], [-11.45, 6.88, 16.02], [-13.09, 5.5, 17.47], [-9.81, 1.39, 17.47], [-9.81, 4.78, 17.89], [-6.54, 2.1, 17.89], [-13.09, 5.54, 20.87], [-9.81, 1.34, 20.87], [-9.81, 4.83, 21.29], [-6.54, 2.06, 21.29], [-11.45, 3.44, 22.74], [-8.18, 3.44, 22.74], [-9.81, 2.06, 24.19], [-13.09, 4.83, 24.19], [-6.54, 1.34, 24.61], [-9.81, 5.54, 24.61], [-9.79, 2.07, 27.57], [-13.08, 4.84, 27.58], [-6.58, 1.4, 28.1], [-9.8, 5.56, 27.95], [-8.18, 0.0, 29.54], [-11.42, 0.06, 29.5], [-0.02, 5.48, 30.77], [-9.81, 1.16, 31.15], [-9.85, 4.55, 31.04], [-6.49, 1.8, 31.68], [-6.47, 1.69, 52.75], [-13.01, 1.94, 52.74], [-3.61, 0.66, 52.97], [-10.15, 2.98, 52.94], [-8.56, 1.67, 52.21], [-2.02, 1.95, 52.21], [-2.41, 4.04, 51.89], [-8.95, 6.47, 51.9], [-5.06, 0.96, 52.06], [-11.6, 2.66, 52.04], [-10.98, 6.1, 51.06], [-4.44, 4.39, 51.06], [-4.31, 2.13, 50.88], [-10.86, 1.48, 50.87], [-12.06, 4.08, 51.08], [-5.51, 6.41, 51.1], [-0.13, 6.44, 50.44], [-6.68, 4.06, 50.44], [-7.95, 1.5, 50.03], [-1.41, 2.12, 50.02], [-1.07, 4.4, 50.14], [-7.61, 6.11, 50.16], [-7.18, 2.9, 49.23], [-0.64, 0.71, 49.23], [-9.83, 6.22, 49.28], [-3.3, 4.27, 49.28], [-3.62, 1.83, 48.74], [-10.17, 1.77, 48.73], [-8.63, 3.48, 48.45], [-2.1, 0.11, 48.48], [-5.84, 2.47, 48.22], [-12.39, 1.15, 48.21], [-0.79, 4.55, 47.85], [-7.32, 5.92, 47.87], [-11.09, 3.61, 47.62], [-4.54, 0.04, 47.58], [-3.02, 5.2, 47.33], [-9.55, 5.28, 47.33], [-9.92, 0.75, 46.83], [-3.36, 2.84, 46.83], [-12.53, 4.16, 46.81], [-6.0, 6.3, 46.81], [-5.54, 2.64, 46.0], [-12.09, 0.93, 45.99], [-11.81, 5.54, 45.95], [-5.28, 4.92, 45.95], [-6.48, 0.58, 45.6], [-13.03, 2.99, 45.6], [-7.74, 3.01, 45.42], [-1.19, 0.6, 45.41], [-2.42, 4.93, 45.07], [-8.94, 5.55, 45.07], [-8.68, 0.95, 45.01], [-2.13, 2.66, 45.02], [-1.69, 6.31, 44.21], [-8.23, 4.17, 44.21], [-4.31, 2.84, 44.19], [-10.86, 0.74, 44.19], [-11.21, 5.28, 43.68], [-4.67, 5.19, 43.69], [-3.14, 6.86, 43.39], [-9.68, 3.55, 43.44], [-0.34, 5.92, 43.19], [-6.9, 4.61, 43.18], [-8.39, 1.11, 42.77], [-1.83, 2.43, 42.78], [-5.59, 0.17, 42.56], [-12.13, 3.48, 42.52], [-10.6, 1.76, 42.27], [-4.06, 1.84, 42.27], [-4.42, 4.19, 41.76], [-10.95, 6.28, 41.77], [-7.04, 0.72, 41.75], [-0.5, 2.86, 41.75], [-0.05, 6.08, 40.94], [-6.59, 4.37, 40.93], [-6.31, 2.1, 40.89], [-12.87, 1.48, 40.89], [-0.98, 4.02, 40.54], [-7.53, 6.43, 40.54], [-2.24, 6.45, 40.35], [-8.78, 4.04, 40.35], [-10.0, 1.49, 40.01], [-3.44, 2.11, 40.01], [-3.18, 4.39, 39.95], [-9.72, 6.1, 39.96], [-9.28, 2.87, 39.15], [-2.73, 0.73, 39.15], [-11.9, 6.28, 39.13], [-5.36, 4.18, 39.12], [-5.71, 1.84, 38.62], [-12.26, 1.75, 38.62], [-10.76, 3.49, 38.42], [-4.2, 0.12, 38.4], [-7.94, 2.47, 38.11], [-1.37, 1.13, 38.13], [-2.88, 4.55, 37.69], [-9.45, 5.95, 37.71], [-0.1, 3.47, 37.32], [-6.63, 0.06, 37.48], [-5.11, 5.2, 37.22], [-11.68, 5.28, 37.24], [-11.93, 0.81, 36.68], [-5.44, 2.77, 36.66], [-1.56, 4.19, 36.62], [-8.08, 6.34, 36.72], [-7.61, 2.65, 35.85], [-1.01, 1.07, 35.89], [-0.75, 5.62, 35.95], [-7.31, 4.9, 36.0], [-8.52, 0.57, 35.42], [-2.07, 3.06, 35.37], [-9.85, 2.97, 35.39], [-3.15, 0.59, 35.44], [-4.53, 4.87, 35.0], [-11.04, 5.62, 35.07], [-10.77, 0.97, 34.85], [-4.32, 2.51, 34.86], [-3.72, 6.29, 34.27], [-10.27, 4.25, 34.27], [-6.36, 3.04, 34.01], [-12.86, 0.72, 34.02], [-0.15, 5.49, 33.66], [-6.68, 5.22, 33.76], [-5.22, 0.24, 33.79], [-11.67, 3.75, 33.32], [-2.37, 5.62, 33.4], [-8.84, 4.76, 33.44]], "largest_force_eV_per_A": 0.012}, "run_times": ["structure search with the learned potential PET-MAD and D3 (208 atoms): 449 s on 16 vCPUs (Intel Xeon).", "r²SCAN+rVV10 potentials and edges of a bulk crystal in our DFT code, 2 runs (10 to 32 atoms): 11 to 24 s each on 16 vCPUs (AMD EPYC, Intel Xeon).", "HSE06 band edges of a bulk crystal in our DFT code (10 atoms): 13 s on 16 vCPUs (AMD EPYC).", "HSE06 band edges of a bulk crystal in our DFT code (32 atoms): 8 s on 60 vCPUs (AMD EPYC).", "r²SCAN+rVV10 relaxation of a slab in our DFT code, 3 runs (80 to 208 atoms): 85 to 1,020 s each on 16 vCPUs (Intel Xeon).", "r²SCAN+rVV10 single point of a slab in our DFT code, 3 runs (80 to 208 atoms): 79 to 378 s each on 16 vCPUs (AMD EPYC, Intel Xeon)."]}